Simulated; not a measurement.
{"property": "local vibrational modes of a defect", "host": "rhombohedral LaAlO₃", "formula": "LaAlO3", "defect": "Mg on a site of Al paired with N on a site of O", "symbol": "Mg_Al–N_O", "charge": "+3", "space_group_of_the_host": "R-3c", "series": ["Local modes of N on a site of O paired with another defect, in rhombohedral LaAlO₃", "Local modes of Mg_Al–N_O in rhombohedral LaAlO₃, by charge", "Local modes of Mg_Al–N_O(+3) across hosts"], "method": "Every value is calculated by DFT, and not measured, in the plane-wave PAW program VASP 6.6.1, and is in the meta-GGA r²SCAN unless it's under another method's name. The cell has 80 sites, on the lattice of r²SCAN in our DFT code, with one mean-value k-point, a cutoff of 500 eV and the PAW files Al, La_GW, Mg, N_GW_new and O_GW_new. Its charge has a uniform background, and its forces no correction for that. Each run began with a rough one in PBEsol, from neutral atoms, whose mismatch in charge can set off a BRMIX warning there. The form and spin that it starts from were the lowest at this charge in HSE06, in a search of many sites, shapes and spins in our DFT code, on an earlier build, in which this charge is stable for some Fermi levels. That leaves out states whose carrier spreads into the host's bands. Such a search misses a lower form in about 4% of cases. r²SCAN relaxed that start, and moved the light atom (N#1) by ±0.02 Å along three axes. The other force constants began as the perfect supercell's in r²SCAN, with guessed springs for new bonds. Those that a local mode needs were then calculated, by further moves along it, until at least 95% of it lay along calculated moves. That analysis is by our own code. To compare methods, the screened hybrid HSE06 and the GGAs PBEsol and RPBE were each set to relax the defect in that cell, and to move it there along the highest of those modes, up to three (only the highest of a degenerate set), allowing for a small change in their shape. All keep that one lattice. Each method's own would change its values. There is no dispersion term, spin–orbit coupling, temperature or zero-point expansion of the lattice.", "lab_check": "For modes of heavier atoms, r²SCAN passed a check against 45 measured lines in semiconductors, with none in an oxide. It found no mode for one. Its harmonic values of the rest were 2.0% off on average and 9% at worst, and its changes between defects in one host were 8% off, with the right sign in 269 of the 270 that were over 3%. HSE06 was about 2% off, and PBEsol and RPBE 3 to 4% too low. Over both H and heavier atoms, 45 isotope shifts were 4.6% off. Most of the measured lines were read in abstracts, reviews and tables, and no mode in a gap of the host's bands was among them.", "known_error": "In 95 defects in oxides, nitrides and other crystals with wide gaps, a cell of about twice this size changed local modes by 0.5% on average and 2.6% at most, but for one that relaxed otherwise. A 2×2×2 k-mesh changed those of about 120 defects by 0.2% on average and 3% at most. Harder PAW files at 950 eV changed 115 defects' modes by 0.5% on average and 7% at most. Moving every atom changed three defects' by at most 0.2%. A mode near a band's edge can count as local in one cell and not in another, and one can be missed if it's weakly localised, above all in a gap, or if it lies mostly on a displaced neighbour. Under 1,000 cm⁻¹ HSE06's values, which come from its forces, are now and then rough. ", "definitions": "A local mode here lies outside the perfect crystal's phonon bands (over 1% above their top, or in a gap and 2.5% clear of them), and has at least 30% of its kinetic energy on the light atoms and their neighbours. The defect's other atoms may have modes of their own, which are given apart, and only where they were calculated and lie over 2% above the bands. The point group is that of the atoms within about 3 Å of the defect, to 0.05 Å. Modes that it makes degenerate are given as one, at their mean, since the cell's shape and its k-points can split them, and can lower the point group too. Wavenumbers are harmonic unless they're called anharmonic, and are for each element's commonest isotope. Whether a mode shows in infrared absorption or Raman scattering isn't calculated. A light atom's force constants and own wavenumbers are with every other atom held, along its three principal axes, and aren't lines of a spectrum. Its quartiles are those of the wavenumbers among which its kinetic energy along that axis is shared once all atoms move. Inside the host's bands these are rough, since they rest mostly on the perfect crystal's force constants, and are no sharp lines. A small v is a vacancy.", "notes": ["The calculated moves show that the defect has a further mode above the host's bands. It has no value here, as it lies mostly on other atoms, or wasn't calculated in full."], "structure_in_r²SCAN": {"shape": "One Mg lies on a 6-fold site of Al, with 5 O at 1.90 to 2.12 Å and 1 N at 2.38 Å. One N lies between the sites, with 2 O at 1.34 to 1.37 Å, 1 Mg at 2.38 Å and 2 La at 2.43 to 2.44 Å. A 6-fold site of O is empty, 2.04 Å from the Mg and 2.00 Å from the N. Those two atoms are 2.38 Å apart.", "point_group": "C1", "atoms_Å": {"N#1": "0.000 0.000 0.000", "O#2": "0.926 -0.491 0.835", "O#3": "-0.354 1.245 0.449", "Mg#4": "0.878 -2.168 -0.463", "La#5": "1.004 1.223 -1.848", "La#6": "-2.218 -0.644 0.771"}, "largest_force_left_eV/Å": 0.004}, "electrons_in_r²SCAN": {"net_spin_μB": 1, "moments_in_the_atoms'_spheres_μB": {"N#1": 0.4, "O#2": 0.17, "O#3": 0.14}, "least_gap_within_one_spin_at_the_k_point_eV": 1.39, "energies_of_other_net_spins_above_it_unrelaxed_eV": {"3 μB": 4.21}}, "top_of_the_host's_phonon_bands_in_r²SCAN": "767 cm⁻¹, from the force constants of a perfect cell of 160 sites. Those lack the long-range field of the longest longitudinal optical waves, which may lie higher, or in a gap. Without that field a gap among the optical bands can also close, and a mode in it then isn't listed.", "local_modes": [{"r²SCAN_wavenumber_cm⁻¹": 1115, "degeneracy": 1, "lies": "45% above the host's phonon bands", "motion": "It mainly stretches O#2–N#1.", "shares_of_its_kinetic_energy": {"N#1": 0.56, "O#2": 0.35, "O#3": 0.08}, "moves_for_a_longest_of_1": {"N#1": "-0.55 -0.13 -0.82", "O#2": "0.50 -0.19 0.52", "O#3": "0.00 0.28 0.20"}, "changes_of_bonds_with_those_moves": {"N#1–O#2": 1.58, "N#1–O#3": 0.57, "N#1–La#5": -0.33, "N#1–La#6": -0.28}, "direction_of_N#1's_move": "35° from the c axis", "isotopes_in_r²SCAN": [{"change": "¹⁵N in place of ¹⁴N at N#1", "wavenumber_cm⁻¹": 1094, "shift_cm⁻¹": -20.8}, {"change": "¹⁸O in place of ¹⁶O at O#2", "wavenumber_cm⁻¹": 1094, "shift_cm⁻¹": -21.3}], "by_method_cm⁻¹": {"r²SCAN": 1115, "HSE06": 1204, "PBEsol": 1078, "RPBE": 1054, "r²SCAN on a shifted 2×2×2 k-mesh": 1117}, "methods'_range_as_%_of_their_mean": 13.5}, {"r²SCAN_wavenumber_cm⁻¹": 966, "degeneracy": 1, "lies": "26% above the host's phonon bands", "motion": "It mainly stretches O#3–N#1.", "shares_of_its_kinetic_energy": {"N#1": 0.57, "O#3": 0.3, "O#2": 0.08}, "moves_for_a_longest_of_1": {"N#1": "0.40 -0.90 -0.14", "O#2": "-0.23 0.20 -0.15", "O#3": "-0.12 0.61 0.29", "Mg#4": "-0.01 0.05 0.03"}, "changes_of_bonds_with_those_moves": {"N#1–O#2": -0.85, "N#1–O#3": 1.65, "N#1–Mg#4": -1.05, "N#1–La#5": 0.19, "N#1–La#6": 0.18}, "direction_of_N#1's_move": "82° from the c axis", "isotopes_in_r²SCAN": [{"change": "¹⁵N in place of ¹⁴N at N#1", "wavenumber_cm⁻¹": 947, "shift_cm⁻¹": -18.4}, {"change": "¹⁸O in place of ¹⁶O at O#3", "wavenumber_cm⁻¹": 949, "shift_cm⁻¹": -16.7}], "by_method_cm⁻¹": {"r²SCAN": 966, "HSE06": 1075, "PBEsol": 971, "RPBE": 931, "r²SCAN on a shifted 2×2×2 k-mesh": 967}, "methods'_range_as_%_of_their_mean": 14.6}], "light_atoms_in_r²SCAN": [{"atom": "N#1", "neighbours_Å": {"O#2": 1.341, "O#3": 1.371, "Mg#4": 2.385, "La#5": 2.433, "La#6": 2.435}, "principal_axes": [{"axis": "0.51 0.22 0.83", "force_constant_eV/Å²": 40.4, "own_wavenumber_cm⁻¹": 885, "quartiles_cm⁻¹": [380, 1110, 1110]}, {"axis": "-0.46 0.89 0.05", "force_constant_eV/Å²": 29.2, "own_wavenumber_cm⁻¹": 753, "quartiles_cm⁻¹": [210, 970, 970]}, {"axis": "0.73 0.41 -0.55", "force_constant_eV/Å²": 13.6, "own_wavenumber_cm⁻¹": 515, "quartiles_cm⁻¹": [520, 530, 540]}]}], "bonds_by_method_Å": {"mean from N#1 to O#2 and O#3": {"r²SCAN": 1.356, "HSE06": 1.335, "PBEsol": 1.358, "RPBE": 1.371, "r²SCAN on a shifted 2×2×2 k-mesh": 1.356}}, "host_crystal": {"primitive_cell_Å": ["-2.6844 1.5498 4.3704", "-2.6844 -1.5498 -4.3704", "0.0000 -3.0997 4.3704"], "supercell_matrices": {"80 sites": [[0, 0, 2], [2, 0, 0], [0, 2, 0]]}}, "run_times": ["r²SCAN relaxation, force constants and local modes, in VASP, in the small cell (80 atoms): 15,094 s on 16 vCPUs (AMD EPYC).", "HSE06 relaxation and displacements, in VASP, in the small cell (80 atoms): 6,099 s on 32 vCPUs (AMD EPYC).", "PBEsol relaxation and displacements, in VASP, in the small cell (80 atoms): 2,166 s on 16 vCPUs (AMD EPYC).", "RPBE relaxation and displacements, in VASP, in the small cell (80 atoms): 2,641 s on 16 vCPUs (AMD EPYC).", "r²SCAN relaxation and displacements, in VASP, in the small cell, on a 2×2×2 k-mesh (80 atoms): 4,061 s on 32 vCPUs (AMD EPYC).", "r²SCAN single point at another spin, in VASP, in the small cell (80 atoms): 514 s on 16 vCPUs (AMD EPYC)."]}